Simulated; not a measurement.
{"title": "Diffusion of Cl through ScAl, as an interstitial", "series": ["Cl in intermetallic compounds, between the sites", "Light impurities in ScAl, between the sites"], "method": "Plane-wave PAW DFT in VASP 6.6.1, in a neutral periodic cell of the ideal crystal, of fixed size, with no spin–orbit coupling. The supercells have no spin, though PBEsol tested the guest's main structures for a moment. The learned potentials PET-OMat-S 1.0 and PET-MAD-S 1.6 proposed structures and shaped the optimiser's steps, and give none of the values. r²SCAN relaxed them with quicker settings: a coarse 2×2×2 k-mesh, a smearing of 0.2 eV, a cutoff of 400 eV, and softer PAW datasets, some with fewer semicore shells. Those also gave the guest's force constants, by central differences with the host held still. Its final energies are single points at 500 eV, with the recommended or harder datasets, on a 4×4×4 mesh in the coarse mesh's density (Harris's energy), extrapolated from a smearing of 0.1 eV to none. For those each structure was given any symmetry that it had within 0.1 Å, and stretched to those datasets' lattice, which was relaxed at 800 eV. r²SCAN+rVV10, PBEsol and RPBE gave single points at those structures on the coarse mesh, stretched to each one's own lattice (for r²SCAN+rVV10 only to first order, by the pressure), and take r²SCAN's correction for the mesh and its force constants. Each relaxed its own gases and elements.", "search": "Between them the potentials found 4 forms and tried 28 paths. r²SCAN's runs on those that could matter numbered 5 for single points, 1 for relaxations and 1 for searches for saddles. Each new saddle that converged was followed down to its ends. Twenty random cases were searched again, harder and from another seed but with the same potentials. They gave no path that was over 0.02 eV (1%) lower. The guest may push out a host atom that stays near, but the crystal has no other defect. In a real film, grain boundaries are often much faster than the lattice.", "definitions": "A migration barrier is the highest saddle of the lowest path found on which the guest can travel without end in those directions, over its lowest form. Directions are on the conventional cell's three axes. The diffusivity is a lone interstitial's, from harmonic transition-state theory for each hop found, summed over the crystal's network of them. It counts only the guest's own vibrations, and leaves out the host's, tunnelling, recrossing, expansion, melting and changes of phase. The theory fails where a barrier is under a few kT, and an error of 0.1 eV is 0.75 decades at 400 °C. The activation energy and D₀ are those of the tangent to ln D against 1/kT. The permeability is the interstitials' steady flux times a film's thickness, with 1 bar of each named gas on one side and no guest on the other. It assumes a dilute solution, surfaces in equilibrium with the gases, and that no compound of the guest forms, so under a reactive gas it's only a coefficient, to be scaled down to the guest's real activity. A relaxation volume is the defect's swelling of the crystal at a fixed shape: the rise in the cell's pressure times its volume, over the bulk modulus for an even scaling of the perfect crystal. A free crystal's can differ much where the crystal is anisotropic or its atoms shift under pressure, and a small one even in sign. The strain energy is roughly what the even swelling would release, and hasn't been taken off.", "known_errors": "We found no sound measurement for this sort of guest and host, so these values are unchecked. In tests, a still finer mesh moved barriers by up to 0.04 eV (3%) in eight cases, harder datasets at 600 eV by up to 0.01 eV (1%) in six, and a self-consistent density by as much in five. The fine mesh's own correction can be 0.2 eV (about 10%), so the path that the coarse one chose may not be quite the lowest. The cell's size wasn't tested. Relaxation volumes come from the coarse mesh, and were up to 12% off for five interstitials, and probably about 20% for copper's vacancy, though one doubtful test gave 50%. A hop that seemed to lie well under the highest had only one single point, which can miss its top.", "host": {"name": "ScAl", "structure": "CsCl type", "space_group": "Pm-3m (221)", "r²SCAN lattice constants, Å": [3.372, 3.372, 3.372], "r²SCAN bulk modulus, under a uniform stretch with no relaxation, GPa": 83, "supercell": "108 sites, about 14 Å or more from their images", "formation energy, eV per atom": {"r²SCAN": -0.48, "r²SCAN+rVV10": -0.49, "PBEsol": -0.46, "RPBE": -0.43}, "r²SCAN mean Bader charges, e": {"Sc": 1.28, "Al": -1.28}}, "traps": "In r²SCAN, the Al vacancy binds this guest by 2.10 eV. In r²SCAN, the Sc vacancy binds this guest by 1.10 eV. That vacancy isn't a plain one: with the guest a host atom takes another element's site. With vacancies in equilibrium, r²SCAN has at most about 10^-5 of the guests as interstitials at 400 °C. So a measured diffusivity would be that much lower, unless the guest moves faster with vacancies, which wasn't calculated. Such traps lower the effective diffusivity, but not the steady permeation by interstitials.", "values": {"migration barrier in all three dimensions, eV": {"static": {"r²SCAN": 1.43, "r²SCAN+rVV10": 1.45, "PBEsol": 1.34, "RPBE": 1.16}, "with zero-point energies": {"r²SCAN": 1.41, "r²SCAN+rVV10": 1.43, "PBEsol": 1.32, "RPBE": 1.14}}, "agreement": "r²SCAN, r²SCAN+rVV10, PBEsol and RPBE put the lowest static barrier from 1.16 to 1.45 eV, a spread of 20% of r²SCAN's value.", "diffusivity": {"log₁₀ D, with D in m²/s": {"100 °C": {"r²SCAN": -25.4, "r²SCAN+rVV10": -25.7, "PBEsol": -24.2, "RPBE": -21.8}, "400 °C": {"r²SCAN": -16.8, "r²SCAN+rVV10": -17.0, "PBEsol": -16.2, "RPBE": -14.8}, "800 °C": {"r²SCAN": -12.9, "r²SCAN+rVV10": -13.0, "PBEsol": -12.5, "RPBE": -11.6}}, "activation energy at 400 °C, eV": {"r²SCAN": 1.42, "r²SCAN+rVV10": 1.45, "PBEsol": 1.34, "RPBE": 1.15}, "log₁₀ D₀ at 400 °C, with D₀ in m²/s": {"r²SCAN": -6.2, "r²SCAN+rVV10": -6.2, "PBEsol": -6.2, "RPBE": -6.2}}, "log₁₀ of the permeability, in atoms m⁻¹ s⁻¹": {"under Cl₂": {"100 °C": {"r²SCAN": -13.2, "r²SCAN+rVV10": -11.3, "PBEsol": -10.3, "RPBE": -15.2}, "400 °C": {"r²SCAN": 0.7, "r²SCAN+rVV10": 1.8, "PBEsol": 2.3, "RPBE": -0.4}, "800 °C": {"r²SCAN": 7.2, "r²SCAN+rVV10": 7.9, "PBEsol": 8.2, "RPBE": 6.5}}, "under HCl and H₂": {"100 °C": {"r²SCAN": -26.5, "r²SCAN+rVV10": -24.5, "PBEsol": -23.1, "RPBE": -27.7}, "400 °C": {"r²SCAN": -6.9, "r²SCAN+rVV10": -5.8, "PBEsol": -5.0, "RPBE": -7.5}, "800 °C": {"r²SCAN": 2.3, "r²SCAN+rVV10": 3.0, "PBEsol": 3.5, "RPBE": 1.9}}}}, "the lowest form, in r²SCAN": {"form": "The guest lies 1.69 Å from the nearest site, which is one of Al.", "guest's nearest atoms' distances, Å": {"Al": [2.28, 2.28], "Sc": [2.46, 2.46, 2.46, 2.46]}, "guest's Bader charge, e": -1.39, "guest's Bader volume, Å³": 19.4, "quanta of the guest's vibrations, meV": [36, 38, 38], "relaxation volume, Å³": 23.8, "strain energy of the fixed cell, eV": 0.07, "atoms around the guest (x y z from it, Å)": "Al 0.00 2.28 0.00; Al 0.00 -2.28 0.00; Sc -1.74 0.00 1.74; Sc 1.74 0.00 -1.74; Sc -1.74 0.00 -1.74; Sc 1.74 0.00 1.74; Al 0.00 -1.74 3.34; Al -3.34 -1.74 0.00"}, "the highest saddle for travel in all three dimensions, in r²SCAN": {"on a hop in which": "the guest moves 2.38 Å", "form": "The guest lies 1.11 Å from the nearest site, which is one of Al. Site with no atom of its own within 0.7 Å: Al (1.1 Å from the guest). An atom of Al (2.2 Å from the guest) lies off the sites, or shares one.", "guest's nearest atoms' distances, Å": {"Al": [2.19], "Sc": [2.42, 2.42]}, "guest's Bader charge, e": -1.25, "guest's Bader volume, Å³": 20.3, "quanta of the guest's vibrations across the path, meV": [32, 45], "relaxation volume, Å³": 29.4, "strain energy of the fixed cell, eV": 0.11, "atoms around the guest (x y z from it, Å)": "Al 1.55 1.55 0.00; Sc -1.09 -1.09 1.86; Sc -1.09 -1.09 -1.86; Al 0.87 -2.79 0.00; Al -2.79 0.87 0.00; Sc 2.38 -0.79 -1.67; Sc -0.79 2.38 -1.67; Sc 2.38 -0.79 1.67; Sc -0.79 2.38 1.67"}, "path": {"about": "These hops can be repeated without end, with any steps between forms that differ by under 0.35 Å, which are taken to have no barrier and aren't listed. Energies here are r²SCAN's with the quicker settings, which can be 0.1 eV or more off, over form A, which is the lowest. A form with no energy wasn't fully relaxed in DFT, and its shape may be a learned potential's.", "forms": {"A": {"energy, eV": 0.0, "form": "The guest lies 1.69 Å from the nearest site, which is one of Al.", "guest's nearest atoms' distances, Å": {"Al": [2.28, 2.28], "Sc": [2.46, 2.46, 2.46, 2.46]}}}, "hops": [{"from": "A", "to": "A", "in which": "the guest moves 2.38 Å", "top, eV": 1.36}]}, "run_times": ["a perfect crystal, relaxed in r²SCAN in VASP, 4 runs (1 to 2 atoms): 33 to 265 s each on 32 vCPUs (AMD EPYC, Intel Xeon).", "a perfect crystal, relaxed in PBEsol in VASP, 3 runs (1 to 2 atoms): 27 to 106 s each on 32 vCPUs (AMD EPYC).", "a perfect crystal, relaxed in RPBE in VASP, 3 runs (1 to 2 atoms): 27 to 97 s each on 32 vCPUs (AMD EPYC).", "a perfect crystal, relaxed in r²SCAN+rVV10 in VASP, 3 runs (1 to 2 atoms): 52 to 306 s each on 32 vCPUs (AMD EPYC).", "a reference gas, relaxed in r²SCAN in VASP, with its vibrations, 3 runs (2 atoms): 197 to 272 s each on 16 vCPUs (AMD EPYC).", "a reference gas, relaxed in PBEsol in VASP, with its vibrations, 3 runs (2 atoms): 118 to 195 s each on 16 vCPUs (AMD EPYC).", "a reference gas, relaxed in RPBE in VASP, with its vibrations, 3 runs (2 atoms): 90 to 118 s each on 16 vCPUs (AMD EPYC).", "a reference gas, relaxed in r²SCAN+rVV10 in VASP, with its vibrations, 3 runs (2 atoms): 550 to 918 s each on 16 vCPUs (AMD EPYC).", "single points in r²SCAN and r²SCAN+rVV10 in VASP, with Bader charges by critic2, and r²SCAN's levels on the fine mesh, 3 runs (108 to 109 atoms): 4,375 to 5,721 s each on 32 vCPUs (AMD EPYC, Intel Xeon).", "a PBEsol single point in VASP, on the coarse mesh, 3 runs (108 to 109 atoms): 828 to 1,054 s each on 16 vCPUs (AMD EPYC, Intel Xeon).", "a RPBE single point in VASP, on the coarse mesh, 3 runs (108 to 109 atoms): 847 to 1,120 s each on 16 vCPUs (AMD EPYC, Intel Xeon).", "a search for forms and paths with the learned potential PET-OMat-S 1.0, which only proposes structures (109 atoms): 288 s on 8 vCPUs (AMD EPYC).", "a search for forms and paths with the learned potential PET-MAD-S 1.6, which only proposes structures (109 atoms): 321 s on 8 vCPUs (AMD EPYC).", "the choice of the next runs, with any further paths from the learned potential PET-OMat-S 1.0, 3 runs: 2 s each on 4 vCPUs (AMD EPYC).", "a r²SCAN single point in VASP, to screen a proposed structure, 5 runs (109 atoms): 636 to 3,196 s each on 16 vCPUs (AMD EPYC, Intel Xeon).", "a r²SCAN relaxation in VASP, with the guest's force constants (109 atoms): 3,235 s on 32 vCPUs (AMD EPYC).", "a r²SCAN search for a saddle in VASP, with the guest's force constants and a descent to its ends (109 atoms): 9,963 s on 32 vCPUs (AMD EPYC).", "PBEsol single points in VASP, with and without spin, 2 runs (109 atoms): 2,145 to 2,233 s each on 16 vCPUs (AMD EPYC)."]}